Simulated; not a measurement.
{"formula": "La3Rh4Si4", "space_group": "I-43m", "property": "Bader charges", "method": {"name": "r²SCAN, with Bader's analysis of the density", "program": "our DFT code", "known_error": "In our tests on over 100 crystals, our DFT code's and VASP's mean charges of an element differed by 0.01 e in the median, and by about 0.3 e at most, in perchlorates, where our DFT code's match a calculation with all the electrons."}, "notes": ["A Bader charge is not an oxidation state: in a salt it's usually smaller, and in an alloy it also counts how the atoms share the space.", "Our own script averages the atoms' charges, and gives any maximum of the density on a bond between two like atoms of a non-metal or metalloid to those atoms.", "Electrons between the atoms, as in an electride, count as an atom's unless the density has a maximum there."], "caution": "The crystal's structure or ground state is in some doubt; see the notes after the results.", "structure": {"cell": {"a": 7.556}, "sites": [["La", "6b", 0, 0.5, 0.5], ["Rh", "8c", 0.1378, 0.1378, 0.1378], ["Si", "8c", 0.3155, 0.3155, 0.3155]], "relaxed_in": "r²SCAN", "starting_structure": "a guess, made by putting other elements into a known structure and scaling its cell"}, "values": {"mean_charges_e": {"La": 1.48, "Rh": -1.14, "Si": 0.04}, "mean_basin_volumes_Å3": {"La": 21.9, "Rh": 20.6, "Si": 16.9}}, "ground_state": {"method": "r²SCAN", "program": "our DFT code", "energy_above_hull_meV_per_atom": 97, "magnetic_order": "none"}, "notes_on_the_results": {"notes": ["The remaining notes are on the crystal's structure and ground state.", "Another structure of this formula, one built by analogy with a form of Ce₃Rh₄Si₄, in space group Immm, lies 85 meV per atom below the crystal."]}, "run_times": {"this_property": ["Our DFT code, r²SCAN single point with Bader charges (11 atoms, 8×8×8 k-mesh): 38 s on 4 vCPUs (Intel Xeon)."]}}